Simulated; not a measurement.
{"series": "Adsorption of EtOH on α-Al₂O₃(0001)", "what_changes": "how the surface is ended", "about": "These values are gathered from the members' own records, and the series may have further members that aren't given here. A pair of members is compared in the methods that have both. The methods disagree on it if two put it in opposite orders, each by more than any stated margin, and it's otherwise too close to tell if one is within that margin. Signs are counted likewise. A percentage is null where the mean size is within the margin. Agreement between methods doesn't show that they're right.", "quantities": [{"quantity": "adsorption energy, in eV", "methods_and_checks": ["Plane-wave PAW DFT, with one adsorbate in a periodic slab's cell. A learned potential proposed the poses, r²SCAN+rVV10 relaxed the best, and the other functionals took its lowest structure, which they relaxed again on metals and left as it was elsewhere, so another form may be lower in them. Each value is for the lowest structure found in which the adsorbate stays whole, counted from the clean slab and the free adsorbate, and is negative for binding. A member that reacted in every start, or in effect in its lowest structure, is missing. Reactions weren't searched for and no barrier was calculated, so a member with no remark on a lower product may be only metastable too. Members can also differ in their cell, as each one's coverage shows, and unlike surfaces in their slab's thickness and in how fully they're ended."], "members": [{"member": "bare α-Al₂O₃(0001)", "note": "0.7 per nm²; O bonded to the surface's Al at 1.90 Å", "r²SCAN+rVV10": -1.76, "rev-vdW-DF2": -1.59, "RPBE-D3": -1.53, "HSE06-D3": -1.76, "ωB97M-V": -1.76}, {"member": "chlorinated α-Al₂O₃(0001), with 5.1 terminal Cl and 5.1 bridging OH per nm²", "note": "0.7 per nm²; O bonded to the surface's Al at 2.08 Å, hydrogen-bonded, reaching below the outermost atoms; its class is unchecked against measurements", "r²SCAN+rVV10": -1.13, "rev-vdW-DF2": -1.0, "RPBE-D3": -0.86, "HSE06-D3": -1.05, "ωB97M-V": -1.13}, {"member": "fluorinated α-Al₂O₃(0001), with 15.3 bridging F per nm²", "note": "0.7 per nm²; no bond to the surface; its class is unchecked against measurements", "r²SCAN+rVV10": -0.29, "rev-vdW-DF2": -0.23, "RPBE-D3": -0.25, "HSE06-D3": -0.29, "ωB97M-V": -0.29}, {"member": "fluorinated α-Al₂O₃(0001), with 5.1 terminal F and 5.1 bridging F per nm²", "note": "0.7 per nm²; O bonded to the surface's Al at 1.86 Å, hydrogen-bonded, with 1 Al–F bond of the slab opened; its class is unchecked against measurements", "r²SCAN+rVV10": -1.72, "rev-vdW-DF2": -1.51, "RPBE-D3": -1.34, "HSE06-D3": -1.6, "ωB97M-V": -1.68}, {"member": "hydroxylated α-Al₂O₃(0001), with 15.3 bridging OH per nm²", "note": "0.7 per nm²; hydrogen-bonded; its class is unchecked against measurements", "r²SCAN+rVV10": -0.78, "rev-vdW-DF2": -0.73, "RPBE-D3": -0.72, "HSE06-D3": -0.78, "ωB97M-V": -0.74}, {"member": "hydroxylated α-Al₂O₃(0001), with 5.1 terminal OH and 5.1 bridging OH per nm²", "note": "0.7 per nm²; O bonded to the surface's Al at 1.99 Å, hydrogen-bonded, with 1 O–H bond of the slab opened; its class is unchecked against measurements", "r²SCAN+rVV10": -1.25, "rev-vdW-DF2": -1.09, "RPBE-D3": -0.98, "HSE06-D3": -1.12, "ωB97M-V": -1.21}], "agreement": {"margin": 0.05, "all methods": {"on_each_member's_sign": {"agree": 6, "disagree": 0}, "on_each_pair's_order": {"agree": 14, "disagree": 0, "too_close_to_tell": 1}}, "rev-vdW-DF2 against r²SCAN+rVV10": {"on_each_member's_sign": {"agree": 6, "disagree": 0}, "on_each_pair's_order": {"agree": 14, "disagree": 0, "too_close_to_tell": 1}, "mean_difference": 0.13, "mean_absolute_difference_as_percent_of_the_mean_size": 11.3, "mean_absolute_difference_in_changes_between_members_as_percent_of_their_mean_size": 11.3}, "RPBE-D3 against r²SCAN+rVV10": {"on_each_member's_sign": {"agree": 6, "disagree": 0}, "on_each_pair's_order": {"agree": 14, "disagree": 0, "too_close_to_tell": 1}, "mean_difference": 0.208, "mean_absolute_difference_as_percent_of_the_mean_size": 18.0, "mean_absolute_difference_in_changes_between_members_as_percent_of_their_mean_size": 23.0}, "HSE06-D3 against r²SCAN+rVV10": {"on_each_member's_sign": {"agree": 6, "disagree": 0}, "on_each_pair's_order": {"agree": 14, "disagree": 0, "too_close_to_tell": 1}, "mean_difference": 0.055, "mean_absolute_difference_as_percent_of_the_mean_size": 4.8, "mean_absolute_difference_in_changes_between_members_as_percent_of_their_mean_size": 10.6}, "ωB97M-V against r²SCAN+rVV10": {"on_each_member's_sign": {"agree": 6, "disagree": 0}, "on_each_pair's_order": {"agree": 14, "disagree": 0, "too_close_to_tell": 1}, "mean_difference": 0.02, "mean_absolute_difference_as_percent_of_the_mean_size": 1.7, "mean_absolute_difference_in_changes_between_members_as_percent_of_their_mean_size": 3.5}}}]}